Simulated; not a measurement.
{"material": "Pmmn Cu₃Sn(100) on I-42d SiO₂(100)", "family": "metals on semiconductors and insulators", "design": {"substrate": "SiO2 I-42d", "film": "Cu3Sn", "fit": 1}, "method": "One abrupt interface between two stoichiometric slabs in vacuum, at 0 K, with the film strained to the substrate. Indices are on the axes of each space group's standard setting. Each crystal was relaxed beforehand in r²SCAN+rVV10 in VASP. The learned potential PET-MAD ranked its faces and endings, and with D3 chose the arrangement, and but for magnetic metals and some other magnets set the film's thinning and inner displacements and each slab's far face, which DFT holds as they are. r²SCAN+rVV10 in our DFT code (PAW, 480 eV, dipole correction) relaxed up to 6 Å on each side of the interface, and the same atoms of each slab alone, for up to three pairs of endings. The values are those of the pair with the highest work of separation less the cost of its two cuts, which is the potential's less what the bare slabs gain in DFT. That pair's bare substrate is then looked up in a table, made once beforehand, of the slabs that this library's calculations relaxed for the same cut of that face. The lowest in the same cell and on the same k-mesh is taken, unless one on another mesh, or in a smaller cell that tiles this one, is clearly lower. Any with more paired anions is passed over. The table's slab is run as it stands, in this cell and on this k-mesh, and here it's 1.01 J/m² lower than the search's own. So the work of separation, the substrate's bare levels and the dipole are that slab's. The bare film is the search's own, and may not be its lowest. The film is then joined to that slab again, as it is wherever under 0.5 J/m² of work is left. On that build the new cell ends 0.25 J/m² above the first, so the first is reported, with none of its values from that build. The field that carries the joined cell's band edges to the interface is still fitted with the search's own slab. Band edges are those of the unstrained bulk crystals in HSE06, plus any spin–orbit shift, lined up by the atoms' potentials in each slab's middle, and followed to the interface along any field there.", "check_against_measurements": {"summary": "The barriers were compared with published measurements on 249 pairs, whatever face was measured and with a pair's two barriers related by its measured gap, and were 0.45 eV off for electrons and 0.53 for holes (root mean square), with the largest misses on wide gaps. Their differences between two substrates under one metal beat predicting none, though for electrons only narrowly without the gaps of over 5 eV, but those between two metals on one substrate didn't: they were 0.44 eV off against 0.38, though 70% of those measured at 0.2 eV or more had the right sign. The works were compared with those of 62 pairs, mostly from liquid drops on ceramics or glass and then raised by 28% (the median by which the solid metals' calculated surface energies exceed their liquids' measured surface tensions), and were 0.76 J/m² too high on average, most of all on nitrides, SiC and diamond, and their differences were worse than predicting none (1.04 against 0.54 J/m²). The dipole is unchecked. Where two metals' barriers were calculated to differ by 0.65 eV or more, the measured difference was typically a third of that, so a ranking of metals is the calculation's, and may not hold in real contacts. The 25 electron barriers that were calculated at 0.6 eV or less, with 1.5 eV or more for holes, were 0.5 eV too low on average. About a fifth of the library was added after this comparison: most of its magnets, ordered alloys and semimetals, every crystal of over 24 atoms, and those with Pr, Nd or a noble gas. Eleven electron barriers with those metals, seven of them Cr's, were then 0.77 eV off, or 0.43 without Cr on BN, which was 2.2 eV too low. Three more were stopped unfinished.", "properties": {"electron barrier": {"bar": "missed, with an error in a change of substrate of 0.63 eV, against a bar of 0.40 and 1.31 for predicting no change", "least_change_taken_as_resolved": "0.65 eV"}, "hole barrier": {"bar": "missed, with an error in a change of substrate of 0.80 eV, against a bar of 0.40 and 1.71 for predicting no change", "least_change_taken_as_resolved": "0.8 eV"}}, "failed": {"a barrier's change between two metals on one substrate": "an error of 0.44 eV, against a bar of 0.40 and 0.38 for predicting no change", "work of separation": "an error in a change of 1.04 J/m², against a bar of 0.45 and 0.54 for predicting no change"}}, "known_limit": "Against measurements of liquid metals on crystals with a gap, this method's works of separation did worse than predicting no change. They are those of ideal, clean faces, and can be many times the measured ones, above all on diamond, SiC and nitrides. Our DFT code often warns that a k-mesh, which is shifted off Γ, lacks the crystal's symmetry. For 107 bulk crystals with that warning, the HSE06 gaps were within 0.1 eV of VASP's. Its effect on the slabs is untested.", "warnings": ["Nothing tests how far the two crystals would react in time, or whether this interface could be grown. Other faces, endings or oxygen contents can give very different values."], "caution": "Some of these results are doubtful; see the notes after them.", "substrate": {"formula": "SiO2", "space_group": "I-42d", "lattice_lengths_A": [4.886, 4.886, 7.298], "face": "(100)", "cells_in_the_ending": 1, "outer_planes_before_relaxing": "O, O at 0.7 Å, Si₂ at 1.2 Å, O at 1.7 Å (the cut goes through a plane of O₂, and leaves it partly filled, with O)", "on_the_relaxed_bare_face": "each element's outermost atom lies at a depth of 0.0 Å for O and 1.2 Å for Si", "hse06_gap_eV": 7.83, "r2scan_rvv10_gap_without_spin_orbit_coupling_eV": 6.53, "spin_orbit_coupling_included": false, "bare_ionisation_energy_eV": 9.83, "bare_electron_affinity_eV": 2.0}, "film": {"formula": "Cu3Sn", "space_group": "Pmmn", "lattice_lengths_A": [4.282, 5.459, 4.757], "face": "(100)", "cells_in_the_ending": 1, "outer_planes_before_relaxing": "Cu₃Sn, Cu₃Sn at 2.1 Å", "on_the_relaxed_bare_face": "each element's outermost atom lies at a depth of 0.0 Å for Sn and 0.3 Å for Cu", "note": "The lattice lengths are the unstrained crystal's, and the bare levels the strained film's.", "bare_work_function_eV": 4.74}, "fit": "4 cells of Cu₃Sn(100) on 3 of SiO₂(100), with [001] along [010], in 107.0 Å² and 240 atoms; the film is strained by +2.7% and +0.3% in the plane and −1.2% along its normal", "values": {"electron_barrier_eV": 3.07, "hole_barrier_eV": 4.76, "work_of_separation_J_per_m2": 0.49, "shortest_distance_across_A": 2.02, "interface_dipole_eV": -0.33}, "standard_errors": {}, "definitions": {"electron_barrier_eV": "The substrate's conduction edge less the Fermi level.", "hole_barrier_eV": "The Fermi level less the substrate's valence edge.", "work_of_separation_J_per_m2": "The energy to part the interface into two relaxed slabs, with the film still strained.", "shortest_distance_across_A": "The shortest distance between an atom of the substrate and one of the film.", "interface_dipole_eV": "How far joining raises the film's levels against the substrate's, from where a common vacuum level puts them."}, "search": ["the learned potential PET-MAD, with D3's dispersion, relaxed 32 placings, and has a work of separation of 1.56 J/m² for this one, against its own bare slabs", "SiO₂ ends, before relaxing and in one cell of its face, in O, O at 0.7 Å, Si₂ at 1.2 Å, O at 1.7 Å (the cut goes through a plane of O₂, and leaves it partly filled, with O)", "Cu₃Sn ends, before relaxing and in one cell of its face, in Cu₃Sn, Cu₃Sn at 2.1 Å"], "other_endings": [], "bonding": "shortest distance across 2.02 Å (Cu–O, the film's atom first); contacts within 1.17 times their covalent radii and 0.7 Å of both atoms' shortest: Cu–O 6.5 per nm² at 2.02–2.21 Å, Sn–O 0.9 per nm² at 2.22 Å, Cu–Si 0.9 per nm² at 2.32 Å, Sn–Si 1.9 per nm² at 2.61–2.66 Å", "structure": {"cell_A": [[4.886, 0.0, 0.0], [0.0, 21.894, 0.0], [0.0, 0.0, 44.8]], "symbols": "O O Si Si O O O O Si Si O O O O Si Si O O O O Si Si O O O O Si Si O O O O Si Si O O O O Si Si O O O O Si Si O O O O Si Si O O O O Si Si O O O O Si Si O O O O Si Si O O O O Si Si O O O O Si Si O O O O Si Si O O O O Si Si O O O O Si Si O O O O Si Si O O O O Si Si O O O O Si Si O O O O Si Si O O O O Si Si O O O O Si Si O O O O Si Si O O Cu Cu Cu Sn Cu Cu Cu Sn Cu Cu Cu Sn Cu Cu Cu Sn Cu Cu Cu Sn Cu Cu Cu Sn Cu Cu Cu Sn Cu Cu Cu Sn Cu Cu Cu Sn Cu Cu Cu Sn Cu Cu Cu Sn Cu Cu Cu Sn Cu Cu Cu Sn Cu Cu Cu Sn Cu Cu Cu Sn Cu Cu Cu Sn Cu Cu Cu Sn Cu Cu Cu Sn Cu Cu Cu Sn Cu Cu Cu Sn Cu Cu Cu Sn Cu Cu Cu Sn Cu Cu Cu Sn Cu Cu Cu Sn", "substrate_atoms": 144, "positions_from_the_learned_potential_A": [[4.09, 0.76, 6.61], [1.07, 2.74, 7.28], [4.72, 1.63, 7.66], [2.17, 3.28, 8.24], [3.63, 2.75, 8.39], [1.86, 4.59, 9.06], [0.54, 1.02, 9.04], [3.74, 6.36, 9.72], [2.49, 5.53, 10.27], [0.04, 7.34, 10.23], [1.29, 6.47, 10.76], [4.36, 0.91, 11.47], [2.97, 4.55, 11.46], [1.22, 2.74, 12.17], [4.89, 1.82, 12.69], [2.44, 3.65, 12.69], [3.66, 2.74, 13.22], [1.92, 4.56, 13.92], [0.53, 0.91, 13.92], [3.66, 6.39, 14.61], [2.44, 5.47, 15.14], [0.0, 0.0, 15.14], [1.22, 6.39, 15.66], [4.36, 0.91, 16.36], [2.97, 4.56, 16.36], [1.22, 2.74, 17.05], [4.89, 1.82, 17.58], [2.44, 3.65, 17.58], [3.66, 2.74, 18.11], [1.92, 4.56, 18.8], [0.53, 0.91, 18.8], [3.66, 6.39, 19.5], [2.44, 5.47, 20.02], [0.0, 0.0, 20.02], [1.22, 6.39, 20.55], [4.43, 0.9, 21.31], [2.94, 4.55, 21.26], [1.1, 2.87, 22.11], [4.83, 1.84, 22.56], [2.41, 3.71, 22.52], [3.54, 2.69, 23.04], [2.06, 4.72, 23.75], [0.45, 1.01, 23.86], [3.86, 6.61, 24.29], [2.65, 5.7, 24.87], [0.14, 21.85, 25.06], [1.44, 6.69, 25.41], [3.15, 4.98, 26.22], [4.09, 8.05, 6.61], [1.07, 10.04, 7.28], [4.72, 8.93, 7.66], [2.17, 10.58, 8.24], [3.63, 10.05, 8.39], [1.86, 11.89, 9.06], [0.54, 8.31, 9.04], [3.74, 13.66, 9.72], [2.49, 12.82, 10.27], [0.04, 14.64, 10.23], [1.29, 13.77, 10.76], [4.36, 8.21, 11.47], [2.97, 11.85, 11.46], [1.22, 10.03, 12.17], [4.89, 9.12, 12.69], [2.44, 10.95, 12.69], [3.66, 10.03, 13.22], [1.92, 11.86, 13.92], [0.53, 8.21, 13.92], [3.66, 13.68, 14.61], [2.44, 12.77, 15.14], [0.0, 7.3, 15.14], [1.22, 13.68, 15.66], [4.36, 8.21, 16.36], [2.97, 11.86, 16.36], [1.22, 10.03, 17.05], [4.89, 9.12, 17.58], [2.44, 10.95, 17.58], [3.66, 10.03, 18.11], [1.92, 11.86, 18.8], [0.53, 8.21, 18.8], [3.66, 13.68, 19.5], [2.44, 12.77, 20.02], [0.0, 7.3, 20.02], [1.22, 13.68, 20.56], [4.37, 8.16, 21.28], [3.02, 11.89, 21.24], [1.33, 9.98, 21.71], [0.11, 9.15, 22.37], [2.51, 10.86, 22.35], [3.78, 10.04, 22.91], [1.92, 11.6, 23.66], [0.73, 8.43, 23.68], [4.1, 13.01, 24.28], [2.65, 12.46, 24.8], [0.14, 7.57, 24.91], [1.72, 13.79, 24.98], [2.76, 11.69, 26.21], [4.09, 15.35, 6.61], [1.07, 17.34, 7.28], [4.72, 16.23, 7.66], [2.17, 17.88, 8.24], [3.63, 17.35, 8.39], [1.86, 19.19, 9.06], [0.54, 15.61, 9.04], [3.74, 20.95, 9.72], [2.49, 20.12, 10.27], [0.04, 0.05, 10.23], [1.29, 21.07, 10.76], [4.36, 15.51, 11.47], [2.97, 19.15, 11.46], [1.22, 17.33, 12.17], [4.89, 16.42, 12.69], [2.44, 18.25, 12.69], [3.66, 17.33, 13.22], [1.92, 19.16, 13.92], [0.53, 15.51, 13.92], [3.66, 20.98, 14.61], [2.44, 20.07, 15.14], [0.0, 14.6, 15.14], [1.22, 20.98, 15.66], [4.36, 15.51, 16.36], [2.97, 19.16, 16.36], [1.22, 17.33, 17.05], [4.89, 16.42, 17.58], [2.44, 18.25, 17.58], [3.66, 17.33, 18.11], [1.92, 19.16, 18.8], [0.53, 15.51, 18.8], [3.66, 20.98, 19.5], [2.44, 20.07, 20.02], [0.0, 14.6, 20.02], [1.22, 20.98, 20.55], [4.34, 15.47, 21.28], [2.94, 19.08, 21.19], [1.18, 17.24, 22.06], [4.79, 16.37, 22.53], [2.4, 18.22, 22.44], [3.62, 17.35, 23.01], [1.92, 19.25, 23.59], [0.21, 15.47, 23.83], [4.02, 20.73, 24.38], [2.66, 19.97, 24.81], [0.17, 14.22, 24.83], [1.61, 21.12, 25.36], [2.97, 18.93, 26.0], [2.5, 3.33, 37.87], [0.37, 1.88, 37.87], [0.37, 21.19, 37.87], [2.79, 0.59, 38.19], [4.45, 0.59, 35.83], [1.88, 1.9, 35.85], [1.88, 21.17, 35.85], [4.31, 3.33, 35.86], [2.52, 3.32, 33.77], [0.35, 1.92, 33.76], [0.35, 21.14, 33.76], [2.79, 0.59, 33.71], [4.59, 0.6, 31.7], [1.86, 1.99, 31.64], [1.89, 21.11, 31.65], [4.28, 3.32, 31.68], [2.59, 3.34, 29.55], [0.38, 1.93, 29.59], [0.43, 21.28, 29.61], [2.9, 0.63, 29.55], [4.43, 0.52, 27.25], [1.83, 1.97, 27.54], [1.84, 21.28, 27.5], [4.24, 3.15, 27.29], [2.5, 19.75, 37.87], [0.37, 18.3, 37.87], [0.37, 15.72, 37.87], [2.79, 17.01, 38.19], [4.45, 17.01, 35.83], [1.88, 18.32, 35.85], [1.88, 15.69, 35.85], [4.31, 19.75, 35.86], [2.52, 19.74, 33.77], [0.35, 18.35, 33.76], [0.35, 15.67, 33.76], [2.79, 17.01, 33.71], [4.61, 17.0, 31.67], [1.87, 18.47, 31.68], [1.87, 15.57, 31.65], [4.32, 19.77, 31.63], [2.52, 19.8, 29.52], [0.42, 18.32, 29.63], [0.38, 15.59, 29.63], [2.82, 17.06, 29.64], [4.58, 16.98, 27.65], [1.75, 18.34, 27.48], [1.9, 15.67, 27.63], [4.34, 19.73, 27.56], [2.5, 14.27, 37.87], [0.37, 12.83, 37.87], [0.37, 10.25, 37.87], [2.79, 11.54, 38.19], [4.45, 11.54, 35.83], [1.88, 12.85, 35.85], [1.88, 10.22, 35.85], [4.31, 14.27, 35.86], [2.52, 14.27, 33.77], [0.35, 12.87, 33.76], [0.35, 10.2, 33.76], [2.79, 11.53, 33.71], [4.6, 11.51, 31.62], [1.83, 12.94, 31.65], [1.81, 10.07, 31.65], [4.29, 14.24, 31.68], [2.6, 14.23, 29.55], [0.27, 12.9, 29.5], [0.33, 10.15, 29.43], [2.75, 11.49, 29.65], [4.43, 11.54, 27.48], [1.8, 12.93, 27.6], [1.81, 10.17, 27.39], [4.32, 14.42, 27.34], [2.5, 8.8, 37.87], [0.37, 7.35, 37.87], [0.37, 4.77, 37.87], [2.79, 6.06, 38.19], [4.45, 6.06, 35.83], [1.88, 7.38, 35.85], [1.88, 4.75, 35.85], [4.31, 8.8, 35.86], [2.52, 8.8, 33.77], [0.35, 7.4, 33.76], [0.35, 4.72, 33.76], [2.79, 6.06, 33.71], [4.53, 6.07, 31.6], [1.8, 7.47, 31.63], [1.79, 4.64, 31.66], [4.26, 8.8, 31.61], [2.55, 8.79, 29.45], [0.23, 7.44, 29.46], [0.19, 4.6, 29.51], [2.63, 6.04, 29.58], [4.35, 6.08, 27.56], [1.79, 7.51, 27.48], [1.61, 4.55, 27.54], [4.26, 8.82, 27.13]], "relaxed_positions_A": [[4.09, 0.76, 6.61], [1.07, 2.74, 7.28], [4.72, 1.63, 7.66], [2.17, 3.28, 8.24], [3.63, 2.75, 8.39], [1.86, 4.59, 9.06], [0.54, 1.02, 9.04], [3.74, 6.36, 9.72], [2.49, 5.53, 10.27], [0.04, 7.34, 10.23], [1.29, 6.47, 10.76], [4.36, 0.91, 11.47], [2.97, 4.55, 11.46], [1.22, 2.74, 12.17], [4.89, 1.82, 12.69], [2.44, 3.65, 12.69], [3.66, 2.74, 13.22], [1.92, 4.56, 13.92], [0.53, 0.91, 13.92], [3.66, 6.39, 14.61], [2.44, 5.47, 15.14], [0.0, 0.0, 15.14], [1.22, 6.39, 15.66], [4.36, 0.91, 16.36], [2.97, 4.56, 16.36], [1.22, 2.74, 17.05], [4.89, 1.82, 17.58], [2.44, 3.65, 17.58], [3.66, 2.74, 18.11], [1.92, 4.56, 18.8], [0.53, 0.91, 18.8], [3.66, 6.39, 19.5], [2.44, 5.47, 20.02], [0.0, 0.0, 20.02], [1.23, 6.39, 20.54], [4.43, 0.91, 21.29], [2.94, 4.55, 21.25], [1.06, 2.9, 22.1], [4.81, 1.84, 22.56], [2.39, 3.72, 22.52], [3.51, 2.67, 23.02], [2.06, 4.74, 23.74], [0.45, 1.02, 23.85], [3.83, 6.67, 24.25], [2.65, 5.73, 24.87], [0.11, 21.85, 25.05], [1.4, 6.67, 25.4], [3.18, 5.02, 26.21], [4.09, 8.05, 6.61], [1.07, 10.04, 7.28], [4.72, 8.93, 7.66], [2.17, 10.58, 8.24], [3.63, 10.05, 8.39], [1.86, 11.89, 9.06], [0.54, 8.31, 9.04], [3.74, 13.66, 9.72], [2.49, 12.82, 10.27], [0.04, 14.64, 10.23], [1.29, 13.77, 10.76], [4.36, 8.21, 11.47], [2.97, 11.85, 11.46], [1.22, 10.03, 12.17], [4.89, 9.12, 12.69], [2.44, 10.95, 12.69], [3.66, 10.03, 13.22], [1.92, 11.86, 13.92], [0.53, 8.21, 13.92], [3.66, 13.68, 14.61], [2.44, 12.77, 15.14], [0.0, 7.3, 15.14], [1.22, 13.68, 15.66], [4.36, 8.21, 16.36], [2.97, 11.86, 16.36], [1.22, 10.03, 17.05], [4.89, 9.12, 17.58], [2.44, 10.95, 17.58], [3.66, 10.03, 18.11], [1.92, 11.86, 18.8], [0.53, 8.21, 18.8], [3.66, 13.68, 19.5], [2.44, 12.77, 20.02], [0.0, 7.3, 20.02], [1.22, 13.68, 20.55], [4.37, 8.16, 21.27], [3.02, 11.89, 21.23], [1.36, 9.94, 21.68], [0.13, 9.14, 22.37], [2.52, 10.85, 22.35], [3.81, 10.06, 22.88], [1.91, 11.56, 23.65], [0.75, 8.42, 23.68], [4.09, 12.97, 24.26], [2.64, 12.45, 24.79], [0.12, 7.58, 24.92], [1.7, 13.77, 24.93], [2.74, 11.69, 26.21], [4.09, 15.35, 6.61], [1.07, 17.34, 7.28], [4.72, 16.23, 7.66], [2.17, 17.88, 8.24], [3.63, 17.35, 8.39], [1.86, 19.19, 9.06], [0.54, 15.61, 9.04], [3.74, 20.95, 9.72], [2.49, 20.12, 10.27], [0.04, 0.05, 10.23], [1.29, 21.07, 10.76], [4.36, 15.51, 11.47], [2.97, 19.15, 11.46], [1.22, 17.33, 12.17], [4.89, 16.42, 12.69], [2.44, 18.25, 12.69], [3.66, 17.33, 13.22], [1.92, 19.16, 13.92], [0.53, 15.51, 13.92], [3.66, 20.98, 14.61], [2.44, 20.07, 15.14], [0.0, 14.6, 15.14], [1.22, 20.98, 15.66], [4.36, 15.51, 16.36], [2.97, 19.16, 16.36], [1.22, 17.33, 17.05], [4.89, 16.42, 17.58], [2.44, 18.25, 17.58], [3.66, 17.33, 18.11], [1.92, 19.16, 18.8], [0.53, 15.51, 18.8], [3.66, 20.98, 19.5], [2.44, 20.07, 20.02], [0.0, 14.6, 20.02], [1.22, 20.98, 20.55], [4.33, 15.48, 21.26], [2.93, 19.07, 21.18], [1.21, 17.2, 22.05], [4.8, 16.36, 22.53], [2.4, 18.21, 22.44], [3.64, 17.37, 23.0], [1.9, 19.24, 23.56], [0.18, 15.43, 23.82], [3.99, 20.76, 24.31], [2.64, 19.99, 24.78], [0.14, 14.18, 24.83], [1.58, 21.11, 25.34], [2.97, 18.96, 25.98], [2.52, 3.34, 37.9], [0.38, 1.89, 37.89], [0.38, 21.21, 37.9], [2.8, 0.6, 38.22], [4.46, 0.6, 35.85], [1.9, 1.91, 35.87], [1.89, 21.18, 35.87], [4.33, 3.34, 35.89], [2.53, 3.34, 33.79], [0.36, 1.94, 33.78], [0.36, 21.16, 33.78], [2.8, 0.6, 33.73], [4.62, 0.6, 31.72], [1.86, 2.01, 31.66], [1.87, 21.11, 31.67], [4.28, 3.32, 31.69], [2.61, 3.36, 29.56], [0.41, 1.92, 29.6], [0.42, 21.27, 29.59], [2.91, 0.64, 29.58], [4.44, 0.48, 27.24], [1.87, 1.95, 27.53], [1.88, 21.3, 27.52], [4.31, 3.1, 27.3], [2.52, 19.76, 37.9], [0.38, 18.31, 37.89], [0.38, 15.73, 37.9], [2.8, 17.02, 38.22], [4.46, 17.02, 35.85], [1.9, 18.33, 35.87], [1.89, 15.71, 35.87], [4.33, 19.76, 35.89], [2.53, 19.76, 33.79], [0.36, 18.36, 33.78], [0.36, 15.68, 33.78], [2.8, 17.02, 33.73], [4.63, 17.01, 31.67], [1.86, 18.49, 31.71], [1.88, 15.6, 31.66], [4.29, 19.78, 31.65], [2.52, 19.82, 29.53], [0.42, 18.36, 29.64], [0.39, 15.59, 29.63], [2.83, 17.1, 29.63], [4.61, 17.0, 27.67], [1.77, 18.36, 27.48], [1.92, 15.67, 27.63], [4.34, 19.72, 27.55], [2.52, 14.29, 37.9], [0.38, 12.84, 37.89], [0.38, 10.26, 37.9], [2.8, 11.55, 38.22], [4.46, 11.55, 35.85], [1.9, 12.86, 35.87], [1.89, 10.23, 35.87], [4.33, 14.28, 35.89], [2.53, 14.28, 33.79], [0.36, 12.88, 33.78], [0.36, 10.21, 33.78], [2.8, 11.55, 33.73], [4.61, 11.53, 31.63], [1.82, 12.96, 31.66], [1.8, 10.08, 31.66], [4.3, 14.26, 31.71], [2.63, 14.24, 29.58], [0.29, 12.92, 29.5], [0.33, 10.17, 29.46], [2.76, 11.5, 29.67], [4.45, 11.56, 27.48], [1.83, 12.98, 27.61], [1.78, 10.19, 27.4], [4.34, 14.45, 27.34], [2.52, 8.81, 37.9], [0.38, 7.36, 37.89], [0.38, 4.78, 37.9], [2.8, 6.08, 38.22], [4.46, 6.07, 35.85], [1.9, 7.39, 35.87], [1.89, 4.76, 35.87], [4.33, 8.81, 35.89], [2.53, 8.81, 33.79], [0.36, 7.41, 33.78], [0.36, 4.74, 33.78], [2.8, 6.07, 33.73], [4.56, 6.07, 31.6], [1.8, 7.47, 31.63], [1.79, 4.64, 31.68], [4.26, 8.8, 31.65], [2.54, 8.8, 29.49], [0.23, 7.46, 29.46], [0.22, 4.58, 29.51], [2.64, 6.03, 29.59], [4.39, 6.07, 27.57], [1.81, 7.56, 27.51], [1.66, 4.52, 27.54], [4.26, 8.83, 27.14]], "largest_force_eV_per_A": 0.035}, "notes_on_the_results": {"warnings": ["Alone, the slab of SiO₂ has states deep in its gap, as a face that isn't fully reconstructed does. Its bare levels, the dipole and the work may therefore be far from a real surface's, and so may the line-up where the crystals hardly bond.", "Alone, the slab of SiO₂ has rearranged, moving an atom of O by 2.2 Å. Its bare levels are that slab's, and the work is measured against it.", "The comparison with measurements had each search's own bare slabs and joined cell, so it doesn't test a work that is found this way."]}, "run_times": ["structure search with the learned potential PET-MAD and D3 (240 atoms): 967 s on 16 vCPUs (AMD EPYC).", "r²SCAN+rVV10 potentials and edges of a bulk crystal in our DFT code (6 atoms): 6 s on 16 vCPUs (AMD EPYC).", "HSE06 band edges of a bulk crystal in our DFT code (6 atoms): 8 s on 16 vCPUs (AMD EPYC).", "r²SCAN+rVV10 relaxation of a slab in our DFT code, 3 runs (96 to 240 atoms): 308 to 2,187 s each on 16 vCPUs (Intel Xeon).", "r²SCAN+rVV10 single point of a slab in our DFT code (240 atoms): 640 s on 60 vCPUs (Intel Xeon).", "r²SCAN+rVV10 single point of a slab in our DFT code, 2 runs (96 to 144 atoms): 184 to 198 s each on 16 vCPUs (Intel Xeon).", "r²SCAN+rVV10 single point of the table's slab in our DFT code (144 atoms): 142 s on 16 vCPUs (Intel Xeon).", "r²SCAN+rVV10 single point of a slab in our DFT code, 2 runs (240 atoms): 488 to 1,129 s each on 32 vCPUs (Intel Xeon).", "r²SCAN+rVV10 single point of a slab in our DFT code, 2 runs (96 to 144 atoms): 208 to 276 s each on 16 vCPUs (Intel Xeon).", "potentials and band edges of a bulk crystal in our DFT code, in r²SCAN+rVV10 (6 atoms): 9 s on 16 vCPUs (AMD EPYC).", "search of a film's placings with the learned potential PET-MAD and D3 (240 atoms): 104 s on 16 vCPUs (Intel Xeon).", "r²SCAN+rVV10 relaxation of a slab in our DFT code (240 atoms): 708 s on 32 vCPUs (Intel Xeon).", "HSE06 band edges of SiO₂, at listed points and over the zone, in our DFT code (6 atoms): 9 s on 16 vCPUs (AMD EPYC)."]}